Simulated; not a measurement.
{"material": "P6₃/mmc Re(0001) on Pnma Sr₃SiO(100)", "family": "metals on semiconductors and insulators", "design": {"substrate": "Sr3SiO", "film": "Re", "fit": 1}, "method": "One abrupt interface between two stoichiometric slabs in vacuum, at 0 K, with the film strained to the substrate. Each crystal was relaxed beforehand in r²SCAN+rVV10 in VASP. The learned potential PET-MAD ranked its faces and endings, and with D3 chose the arrangement, and but for a ferromagnet set the film's thinning and inner displacements and each slab's far face, which DFT holds as they are. r²SCAN+rVV10 in our DFT code (PAW, 480 eV, dipole correction) relaxed up to 6 Å on each side of the interface, and the same atoms of each slab alone, for up to three pairs of endings. The values are those of the pair with the highest work of separation less what its two cuts cost in the potential. Band edges are those of the unstrained bulk crystals in HSE06, plus any spin–orbit shift from r²SCAN in VASP, lined up by the atoms' potentials in each slab's middle, and followed to the interface along any field there.", "check_against_measurements": {"summary": "The barriers were compared with published measurements on 249 pairs, whatever face was measured and with a pair's two barriers related by its measured gap, and were 0.45 eV off for electrons and 0.53 for holes (root mean square), with the largest misses on wide gaps. Their differences between two substrates under one metal beat predicting none, though for electrons only narrowly without the gaps of over 5 eV, but those between two metals on one substrate didn't: they were 0.44 eV off against 0.38, though 70% of those measured at 0.2 eV or more had the right sign. The works were compared with those of 62 pairs, mostly from liquid drops on ceramics or glass and then raised by 28% (the median by which the solid metals' calculated surface energies exceed their liquids' measured surface tensions), and were 0.76 J/m² too high on average, most of all on nitrides, SiC and diamond, and their differences were worse than predicting none (1.04 against 0.54 J/m²). The dipole is unchecked. Where two metals' barriers were calculated to differ by 0.65 eV or more, the measured difference was typically a third of that, so a ranking of metals is the calculation's, and may not hold in real contacts. The 25 electron barriers that were calculated at 0.6 eV or less, with 1.5 eV or more for holes, were 0.5 eV too low on average. About a fifth of the library was added after this comparison: most of its magnets, ordered alloys and semimetals, every crystal of over 24 atoms, and those with Pr, Nd or a noble gas. Eleven electron barriers with those metals, seven of them Cr's, were then 0.77 eV off, or 0.43 without Cr on BN, which was 2.2 eV too low. Three more were stopped unfinished.", "properties": {"electron barrier": {"bar": "missed, with an error in a change of substrate of 0.63 eV, against a bar of 0.40 and 1.31 for predicting no change", "least_change_taken_as_resolved": "0.65 eV"}, "hole barrier": {"bar": "missed, with an error in a change of substrate of 0.80 eV, against a bar of 0.40 and 1.71 for predicting no change", "least_change_taken_as_resolved": "0.8 eV"}}, "failed": {"a barrier's change between two metals on one substrate": "an error of 0.44 eV, against a bar of 0.40 and 0.38 for predicting no change", "work of separation": "an error in a change of 1.04 J/m², against a bar of 0.45 and 0.54 for predicting no change"}}, "known_limit": "Against measurements of liquid metals on crystals with a gap, this method's works of separation did worse than predicting no change. They are those of ideal, clean faces, and can be many times the measured ones, above all on diamond, SiC and nitrides.", "warnings": ["Nothing tests whether the two crystals would react, or whether this interface could be grown. Other faces, endings or oxygen contents can give very different values."], "caution": "Some of these results are doubtful; see the notes after them.", "substrate": {"formula": "Sr3SiO", "space_group": "Pnma", "lattice_lengths_A": [7.107, 10.057, 7.12], "face": "(100)", "cells_in_the_ending": 1, "outer_planes_before_relaxing": "Sr₂, Sr₂Si₂O₂ at 1.6 Å", "hse06_gap_eV": 0.68, "spin_orbit_coupling_included": true, "bare_ionisation_energy_eV": 2.05, "bare_electron_affinity_eV": 1.37}, "film": {"formula": "Re", "space_group": "P6_3/mmc", "lattice_lengths_A": [2.751, 2.751, 4.448], "face": "(0001)", "cells_in_the_ending": 1, "outer_planes_before_relaxing": "Re, Re at 2.2 Å", "bare_work_function_eV": 5.1}, "fit": "11 cells of Re(0001) on 1 of Sr₃SiO(100), with [5-4-10] along [001], in 71.6 Å² and 136 atoms; the film is strained by +2.9% and −3.5% in the plane and +0.2% along its normal", "values": {"electron_barrier_eV": 0.64, "hole_barrier_eV": 0.04, "work_of_separation_J_per_m2": 1.69, "shortest_distance_across_A": 2.51, "interface_dipole_eV": 3.09}, "standard_errors": {"electron_barrier_eV": 0.2, "hole_barrier_eV": 0.2}, "definitions": {"electron_barrier_eV": "The substrate's conduction edge less the Fermi level.", "hole_barrier_eV": "The Fermi level less the substrate's valence edge.", "work_of_separation_J_per_m2": "The energy to part the interface into two relaxed slabs, with the film still strained.", "shortest_distance_across_A": "The shortest distance between an atom of the substrate and one of the film.", "interface_dipole_eV": "How far joining raises the film's levels against the substrate's, from where a common vacuum level puts them.", "standard_errors": "Rough allowances for tied endings, a field in a slab or charge in r²SCAN's bands. They aren't statistical, and leave out the method's own error."}, "search": ["the learned potential PET-MAD, with D3's dispersion, relaxed 32 placings, and has a work of separation of 1.92 J/m² for this one", "Sr₃SiO ends, before relaxing and in one cell of its face, in Sr₂, Sr₂Si₂O₂ at 1.6 Å", "Re ends, before relaxing and in one cell of its face, in Re, Re at 2.2 Å"], "other_endings": [], "bonding": "shortest distance across 2.51 Å (Re–Si, the film's atom first); contacts within 1.17 times their covalent radii and 0.7 Å of both atoms' shortest: Re–Si 4.2 per nm² at 2.51–2.56 Å, Re–Sr 14.0 per nm² at 2.96–3.83 Å", "structure": {"cell_A": [[7.12, 0.0, 0.0], [0.0, 10.057, 0.0], [0.0, 0.0, 51.2]], "symbols": "Sr Sr Si Sr O O Sr Si Sr Sr Sr Sr Si Sr O O Sr Si Sr Sr Sr Sr Si Sr O O Sr Si Sr Sr Sr Sr Si Sr O O Sr Si Sr Sr Sr Sr Si Sr O O Sr Si Sr Sr Sr Sr Si Sr O O Sr Si Sr Sr Sr Sr Si Sr O O Sr Si Sr Sr Re Re Re Re Re Re Re Re Re Re Re Re Re Re Re Re Re Re Re Re Re Re Re Re Re Re Re Re Re Re Re Re Re Re Re Re Re Re Re Re Re Re Re Re Re Re Re Re Re Re Re Re Re Re Re Re Re Re Re Re Re Re Re Re Re Re", "substrate_atoms": 70, "positions_from_the_learned_potential_A": [[1.29, 0.06, 6.78], [1.29, 4.97, 6.78], [0.22, 7.54, 8.21], [3.93, 2.52, 7.85], [3.38, 0.05, 8.07], [3.38, 4.97, 8.07], [3.5, 7.54, 8.1], [0.12, 2.51, 8.33], [5.57, 9.89, 9.52], [5.58, 5.19, 9.52], [2.04, 0.25, 10.13], [2.04, 4.78, 10.13], [3.63, 7.54, 11.49], [6.74, 2.51, 11.62], [7.11, 0.01, 11.63], [7.11, 5.01, 11.63], [0.33, 7.54, 11.6], [3.57, 2.52, 11.79], [5.16, 9.77, 13.2], [5.16, 5.32, 13.2], [1.6, 0.29, 13.56], [1.6, 4.74, 13.56], [7.1, 7.54, 15.04], [3.96, 2.51, 15.11], [3.56, 0.0, 15.16], [3.56, 5.03, 15.16], [3.16, 7.54, 15.2], [0.02, 2.51, 15.28], [5.52, 9.77, 16.76], [5.52, 5.32, 16.76], [1.96, 0.29, 17.11], [1.96, 4.74, 17.11], [3.58, 7.54, 18.6], [6.72, 2.51, 18.67], [0.0, 0.0, 18.71], [0.0, 5.03, 18.71], [0.4, 7.54, 18.76], [3.54, 2.51, 18.83], [5.16, 9.77, 20.31], [5.16, 5.32, 20.31], [1.6, 0.29, 20.67], [1.6, 4.74, 20.67], [7.1, 7.54, 22.15], [3.96, 2.51, 22.22], [3.56, 0.0, 22.27], [3.56, 5.03, 22.27], [3.16, 7.54, 22.31], [0.02, 2.51, 22.38], [5.52, 9.77, 23.87], [5.52, 5.32, 23.87], [1.96, 0.29, 24.22], [1.96, 4.74, 24.22], [3.57, 7.53, 25.51], [6.74, 2.51, 25.68], [7.12, 0.04, 25.82], [0.01, 5.0, 25.82], [0.44, 7.55, 25.8], [3.51, 2.51, 26.0], [5.02, 9.65, 27.34], [5.06, 5.43, 27.36], [1.7, 0.2, 27.99], [1.75, 4.87, 27.92], [7.12, 7.54, 28.88], [3.51, 2.6, 30.32], [3.7, 10.04, 29.34], [3.74, 5.0, 29.36], [2.87, 7.54, 30.29], [0.36, 2.45, 31.26], [5.79, 9.74, 30.64], [5.87, 5.34, 30.69], [6.87, 9.77, 44.42], [0.8, 0.92, 42.29], [6.86, 9.76, 40.03], [0.79, 0.94, 37.8], [6.88, 9.78, 35.56], [0.78, 0.86, 33.24], [4.93, 1.54, 44.42], [5.97, 2.75, 42.29], [4.92, 1.54, 40.03], [5.99, 2.75, 37.82], [4.93, 1.57, 35.6], [5.86, 2.75, 33.21], [2.34, 0.63, 44.42], [3.38, 1.84, 42.29], [2.33, 0.62, 40.03], [3.38, 1.84, 37.8], [2.31, 0.62, 35.6], [3.33, 1.82, 33.49], [5.58, 4.28, 44.42], [6.62, 5.49, 42.29], [5.56, 4.28, 40.03], [6.62, 5.49, 37.79], [5.55, 4.24, 35.61], [6.64, 5.48, 33.57], [2.99, 3.37, 44.42], [4.03, 4.58, 42.29], [2.98, 3.36, 40.03], [4.03, 4.57, 37.81], [2.95, 3.38, 35.55], [4.0, 4.59, 33.41], [0.4, 2.45, 44.42], [1.44, 3.67, 42.29], [0.39, 2.45, 40.03], [1.43, 3.64, 37.81], [0.37, 2.45, 35.38], [1.44, 3.69, 33.2], [6.22, 7.03, 44.42], [0.15, 8.24, 42.29], [6.21, 7.02, 40.03], [0.15, 8.24, 37.82], [6.21, 7.04, 35.61], [0.14, 8.19, 33.4], [3.63, 6.11, 44.42], [4.68, 7.32, 42.29], [3.62, 6.11, 40.03], [4.67, 7.32, 37.84], [3.64, 6.12, 35.57], [4.67, 7.33, 33.37], [1.04, 5.2, 44.42], [2.09, 6.41, 42.29], [1.03, 5.19, 40.03], [2.09, 6.41, 37.81], [1.05, 5.19, 35.59], [2.07, 6.41, 33.4], [4.28, 8.85, 44.42], [5.33, 0.01, 42.29], [4.27, 8.85, 40.03], [5.33, 0.0, 37.8], [4.26, 8.84, 35.59], [5.29, 0.01, 33.53], [1.69, 7.94, 44.42], [2.74, 9.15, 42.29], [1.68, 7.94, 40.03], [2.73, 9.15, 37.82], [1.68, 7.93, 35.56], [2.74, 9.15, 33.41]], "relaxed_positions_A": [[1.29, 0.06, 6.78], [1.29, 4.97, 6.78], [0.22, 7.54, 8.21], [3.93, 2.52, 7.85], [3.38, 0.05, 8.07], [3.38, 4.97, 8.07], [3.5, 7.54, 8.1], [0.12, 2.51, 8.33], [5.57, 9.89, 9.52], [5.58, 5.19, 9.52], [2.04, 0.25, 10.13], [2.04, 4.78, 10.13], [3.63, 7.54, 11.49], [6.74, 2.51, 11.62], [7.11, 0.01, 11.63], [7.11, 5.01, 11.63], [0.33, 7.54, 11.6], [3.57, 2.52, 11.79], [5.16, 9.77, 13.2], [5.16, 5.32, 13.2], [1.6, 0.29, 13.56], [1.6, 4.74, 13.56], [7.1, 7.54, 15.04], [3.96, 2.51, 15.11], [3.56, 0.0, 15.16], [3.56, 5.03, 15.16], [3.16, 7.54, 15.2], [0.02, 2.51, 15.28], [5.52, 9.77, 16.76], [5.52, 5.32, 16.76], [1.96, 0.29, 17.11], [1.96, 4.74, 17.11], [3.58, 7.54, 18.6], [6.72, 2.51, 18.67], [0.0, 0.0, 18.71], [0.0, 5.03, 18.71], [0.4, 7.54, 18.76], [3.54, 2.51, 18.83], [5.16, 9.77, 20.31], [5.16, 5.32, 20.31], [1.6, 0.29, 20.67], [1.6, 4.74, 20.67], [7.1, 7.54, 22.15], [3.96, 2.51, 22.22], [3.56, 0.0, 22.27], [3.56, 5.03, 22.27], [3.16, 7.54, 22.31], [0.02, 2.51, 22.38], [5.52, 9.77, 23.87], [5.52, 5.32, 23.87], [1.96, 0.29, 24.22], [1.96, 4.74, 24.22], [3.56, 7.53, 25.55], [6.78, 2.52, 25.72], [7.14, 0.03, 25.81], [0.03, 5.0, 25.82], [0.42, 7.55, 25.74], [3.53, 2.52, 26.01], [5.07, 9.65, 27.34], [5.11, 5.43, 27.36], [1.77, 0.12, 27.93], [1.81, 4.98, 27.88], [7.13, 7.56, 28.88], [3.48, 2.59, 30.22], [3.75, 10.01, 29.35], [3.8, 5.02, 29.36], [2.91, 7.6, 30.28], [0.37, 2.46, 31.38], [5.86, 9.77, 30.66], [5.89, 5.35, 30.7], [6.86, 9.76, 44.44], [0.78, 0.91, 42.31], [6.84, 9.76, 40.05], [0.75, 0.91, 37.86], [6.85, 9.77, 35.57], [0.77, 0.85, 33.33], [4.91, 1.53, 44.44], [5.96, 2.74, 42.31], [4.9, 1.53, 40.05], [5.95, 2.72, 37.87], [4.9, 1.55, 35.59], [5.85, 2.74, 33.29], [2.32, 0.62, 44.44], [3.37, 1.83, 42.31], [2.31, 0.61, 40.05], [3.35, 1.82, 37.85], [2.29, 0.64, 35.59], [3.32, 1.82, 33.5], [5.56, 4.27, 44.44], [6.61, 5.49, 42.31], [5.55, 4.27, 40.05], [6.58, 5.47, 37.86], [5.55, 4.25, 35.62], [6.63, 5.48, 33.59], [2.97, 3.36, 44.44], [4.02, 4.57, 42.31], [2.96, 3.36, 40.05], [3.98, 4.56, 37.85], [2.93, 3.37, 35.55], [4.0, 4.57, 33.46], [0.38, 2.45, 44.44], [1.43, 3.66, 42.31], [0.37, 2.44, 40.05], [1.4, 3.63, 37.88], [0.35, 2.45, 35.41], [1.45, 3.72, 33.27], [6.21, 7.02, 44.44], [0.13, 8.23, 42.31], [6.2, 7.01, 40.05], [0.11, 8.23, 37.88], [6.19, 7.03, 35.59], [0.12, 8.18, 33.44], [3.62, 6.1, 44.44], [4.66, 7.31, 42.31], [3.61, 6.1, 40.05], [4.64, 7.29, 37.88], [3.62, 6.13, 35.54], [4.65, 7.31, 33.39], [1.03, 5.19, 44.44], [2.08, 6.4, 42.31], [1.02, 5.18, 40.05], [2.05, 6.39, 37.87], [1.05, 5.19, 35.6], [2.08, 6.41, 33.44], [4.27, 8.85, 44.44], [5.31, -0.0, 42.31], [4.26, 8.84, 40.05], [5.29, -0.02, 37.86], [4.24, 8.83, 35.57], [5.27, -0.01, 33.55], [1.68, 7.93, 44.44], [2.72, 9.14, 42.31], [1.67, 7.93, 40.05], [2.7, 9.13, 37.88], [1.66, 7.94, 35.56], [2.72, 9.16, 33.45]], "largest_force_eV_per_A": 0.045}, "notes_on_the_results": {"warnings": ["The Fermi level has reached r²SCAN's own valence band, whose carriers hold it back, so the barriers are less sure. The edges are read just behind the relaxed atoms.", "The interface has rearranged, moving an atom of Si in Sr₃SiO by 1.9 Å. The work includes that, and another search could end elsewhere."]}, "run_times": ["structure search with the learned potential PET-MAD and D3 (136 atoms): 219 s on 16 vCPUs (AMD EPYC).", "r²SCAN+rVV10 potentials and edges of a bulk crystal in our DFT code (20 atoms): 8 s on 16 vCPUs (AMD EPYC).", "HSE06 band edges of a bulk crystal in our DFT code (20 atoms): 11 s on 60 vCPUs (AMD EPYC).", "r²SCAN+rVV10 relaxation of a slab in our DFT code, 3 runs (66 to 136 atoms): 59 to 436 s each on 16 vCPUs (AMD EPYC).", "r²SCAN+rVV10 single point of a slab in our DFT code (136 atoms): 318 s on 60 vCPUs (AMD EPYC).", "r²SCAN+rVV10 single point of a slab in our DFT code, 2 runs (66 to 70 atoms): 109 to 124 s each on 16 vCPUs (AMD EPYC)."]}